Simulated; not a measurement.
{"formula": "Ra2GdAg5S6", "space_group": "C2/m", "property": "orbital make-up of the electronic states", "method": {"name": "r²SCAN, with Löwdin's projections of the states", "program": "our DFT code", "known_error": "In our tests on 61 crystals, our DFT code and VASP agreed within 0.05 eV on a centre and 1 point on a share nine times in ten, but another choice of orbitals often changes a share by 10 to 60% of itself, and typically moves a centre by 0.1 eV, or by 0.3 for an early metal's d and 0.7 for a metal's p."}, "notes": ["Our DFT code projects the states on free atoms' orbitals, made orthogonal by Löwdin's method, and our own script averages over energy, so counts and shares are approximate.", "A shell's centre is the mean energy of the middle 80% of its filled states, over all its element's atoms, and its marks are the means around their 10% and 90% points. Its count includes its share of the bonds, so a formally empty shell has one too.", "r²SCAN puts Gd's filled 4f states about 3 eV too high, and its empty ones too low.", "Energies are from the valence-band top, and states are counted down to −12 eV, or −17 for Gd 5d and S 3p. A shell may have gaps between its marks, so its centre is a mean and needn't be a level. Weight in a distant band can pull a mark far out, and the centre too.", "The shares of the highest filled and the lowest empty state are means over any states that are degenerate with them. Those within 0.3 eV can differ, since a flatter band nearby can outweigh that state.", "The rest of the states lies in shells that aren't named, such as most elements' outer s, or in no orbital, as between the atoms. At the lowest empty state it is so large that the named shells are a poor description. Most metals' empty p shells aren't projected on, so their neighbours' counts and shares take in part of that weight.", "The empty d shell of Ra is projected on for the shares, and not for the counts.", "The d shells of Ra and Gd are wide enough to take in part of the neighbours' states, so their weight in the filled states can be too high.", "These states are calculated without spin–orbit coupling, which would split Gd 4f.", "The remaining notes are on the crystal's structure and ground state.", "Nearly all the compounds of Ra from which the hull is built are copies of like elements' compounds, so a missing competing phase is likelier than usual.", "The gap in r²SCAN is typically 20 to 30% too narrow, by our tests.", "r²SCAN can choose the wrong magnetic order, or give one to a crystal that really has none."], "structure": {"cell": {"a": 14.159, "b": 4.266, "c": 11.206, "beta": 94.17}, "sites": [["Ag", "2a", 0, 0, 0], ["Ag", "4i", 0.0219, 0, 0.2528], ["Ag", "4i", 0.3614, 0, 0.0412], ["Ra", "4i", 0.2514, 0, 0.7091], ["Gd", "2d", 0, 0.5, 0.5], ["S", "4i", 0.1244, 0, 0.4524], ["S", "4i", 0.1582, 0, 0.0927], ["S", "4i", 0.4193, 0, 0.2641]], "relaxed_in": "r²SCAN", "starting_structure": "a guess, made by putting other elements into another crystal's structure, with its cell estimated from like compounds, by learned potentials and a fit to DFT's volumes"}, "values": {"filled_shells": {"Ag 4d": {"electrons_per_atom": 9.8, "centre_eV": -3.59, "lower_mark_eV": -4.8, "upper_mark_eV": -1.8}, "Gd 5d": {"electrons_per_atom": 1.8, "centre_eV": null, "lower_mark_eV": null, "upper_mark_eV": -1.4}, "Gd 4f": {"electrons_per_atom": 7.1, "centre_eV": -4.96, "lower_mark_eV": -5.0, "upper_mark_eV": -4.8}, "S 3p": {"electrons_per_atom": 5.1, "centre_eV": -2.58, "lower_mark_eV": -4.8, "upper_mark_eV": -0.7}}, "shares_within_0.3_eV_of_the_valence_band_top_percent": {"S 3p": 64, "Ag 4d": 30, "Ra 6d": 2, "Gd 5d": 1, "the rest": 3}, "shares_within_0.3_eV_of_the_conduction_band_bottom_percent": {"Gd 4f": 32, "Gd 5d": 28, "Ra 6d": 15, "S 3p": 5, "Ag 4d": 2, "the rest": 17}, "shares_of_the_highest_filled_state_percent": {"S 3p": 68, "Ag 4d": 28, "Ra 6d": 2, "Gd 4f": 1, "the rest": 2}, "shares_of_the_lowest_empty_state_percent": {"S 3p": 12, "Ag 4d": 8, "Gd 5d": 1, "the rest": 79}}, "ground_state": {"method": "r²SCAN", "program": "our DFT code", "energy_above_hull_meV_per_atom": 0, "magnetic_order": "antiferromagnetic"}, "notes_on_the_results": {"notes": ["Part of Gd 5d lies far down, among the s bands, which pull its lower mark down to −12.3 eV, and can pull its centre too, which comes out at −3.85 eV, so neither is given as a value."]}, "run_times": {"this_property": ["Our DFT code, r²SCAN single point with density of states, 2 runs (28 atoms, 36 k-points, 280-point k-mesh for the density of states, spin-polarised): 8.8 to 9.4 min each on 16 vCPUs (Intel Xeon).", "Of these, the runs added for the analysis of the shells (methods run: r²SCAN) used 2.5 vCPU-hours.", "Of these, the runs added for the analysis of the band edges (methods run: r²SCAN) used 2.3 vCPU-hours.", "A calculation may also rest on runs that weren't added for it."]}}